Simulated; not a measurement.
{"material": "P-3m1 Ag₂BaS₂(0001) on Pmn2₁ Ag₃PS₄(010)", "family": "junctions of semiconductors and insulators", "design": {"substrate": "Ag3PS4", "film": "Ag2BaS2", "fit": 1}, "method": "One abrupt interface between two stoichiometric slabs in vacuum, at 0 K, with the film strained to the substrate. Indices are on the axes of each space group's standard setting. Each crystal was relaxed beforehand in r²SCAN+rVV10 in VASP. The learned potential PET-MAD ranked its faces and endings, and with D3 chose the arrangement, and but for magnetic metals and some other magnets set the film's thinning and inner displacements and each slab's far face, which DFT holds as they are. r²SCAN+rVV10 in our DFT code (PAW, 480 eV, dipole correction) relaxed up to 6 Å on each side of the interface, and the same atoms of each slab alone, for up to three pairs of endings. The values are those of the pair with the highest work of separation less the cost of its two cuts, which is the potential's less what the bare slabs gain in DFT. Band edges are those of the unstrained bulk crystals in HSE06, plus any spin–orbit shift from r²SCAN in VASP, lined up by the atoms' potentials in each slab's middle, and followed to the interface along any field there.", "check_against_measurements": {"summary": "The valence offsets were compared with published measurements on 103 pairs, whatever face was measured, and the conduction offsets on 40, many of them derived from measured gaps. They were 0.91 and 0.93 eV off (root mean square). Half of the valence offsets were within 0.38 eV, but 19 missed by over 1 eV, and the worst by 3.9 eV. Sorted afterwards, those with a face that is said to be made neutral by a partly filled plane, or with a warning of a field, did no better than predicting no change, and those with a gap of over 6 eV were about 1.2 eV off. The work and the dipole are unchecked. About a fifth of the library was added after this comparison: most of its magnets, ordered alloys and semimetals, every crystal of over 24 atoms, and those with Pr, Nd or a noble gas.", "properties": {"valence offset": {"bar": "missed, with a mean error in a change of 0.92 eV, against a bar of 0.35 and 1.76 for predicting no change", "least_change_taken_as_resolved": "0.95 eV"}, "conduction offset": {"bar": "missed, with a mean error in a change of 0.70 eV, against a bar of 0.35 and 1.42 for predicting no change", "least_change_taken_as_resolved": "0.95 eV"}}}, "warnings": ["Nothing tests how far the two crystals would react in time, or whether this interface could be grown. Other faces, endings or oxygen contents can give very different values."], "caution": "Some of these results are doubtful; see the notes after them.", "substrate": {"formula": "Ag3PS4", "space_group": "Pmn2_1", "lattice_lengths_A": [7.557, 6.855, 6.489], "face": "(010)", "cells_in_the_ending": 1, "outer_planes_before_relaxing": "S₂, Ag₂ at 0.3 Å, PS at 1.0 Å, Ag at 1.4 Å", "on_the_relaxed_bare_face": "each element's outermost atom lies at a depth of 0.0 Å for S, 1.0 Å for Ag and 1.0 Å for P", "hse06_gap_eV": 2.3, "r2scan_rvv10_gap_without_spin_orbit_coupling_eV": 1.55, "spin_orbit_coupling_included": true, "bare_ionisation_energy_eV": 6.17, "bare_electron_affinity_eV": 3.88}, "film": {"formula": "Ag2BaS2", "space_group": "P-3m1", "lattice_lengths_A": [4.353, 4.353, 7.203], "face": "(0001)", "cells_in_the_ending": 1, "outer_planes_before_relaxing": "Ag, S at 0.9 Å, Ba at 2.7 Å", "on_the_relaxed_bare_face": "each element's outermost atom lies at a depth of 0.0 Å for Ag, 0.5 Å for S and 2.4 Å for Ba", "note": "The lattice lengths are the unstrained crystal's, and the bare levels the strained film's.", "hse06_gap_eV": 1.99, "r2scan_rvv10_gap_without_spin_orbit_coupling_eV": 1.36, "spin_orbit_coupling_included": true, "bare_ionisation_energy_eV": 5.6, "bare_electron_affinity_eV": 3.61}, "fit": "6 cells of Ag₂BaS₂(0001) on 2 of Ag₃PS₄(010), with [1-100] along [100], in 98.1 Å² and 248 atoms; the film is strained by +0.2% and −0.6% in the plane and +0.3% along its normal", "values": {"valence_offset_eV": -0.03, "conduction_offset_eV": -0.34, "work_of_separation_J_per_m2": 0.61, "shortest_distance_across_A": 2.49, "interface_dipole_eV": -0.6, "alignment": "between types I and II, as the two valence edges are nearly level"}, "standard_errors": {}, "definitions": {"valence_offset_eV": "The film's valence edge less the substrate's.", "conduction_offset_eV": "The film's conduction edge less the substrate's.", "work_of_separation_J_per_m2": "The energy to part the interface into two relaxed slabs, with the film still strained.", "shortest_distance_across_A": "The shortest distance between an atom of the substrate and one of the film.", "interface_dipole_eV": "How far joining raises the film's levels against the substrate's, from where a common vacuum level puts them."}, "search": ["the learned potential PET-MAD, with D3's dispersion, relaxed 32 placings, and has a work of separation of 0.60 J/m² for this one", "Ag₃PS₄ ends, before relaxing and in one cell of its face, in S₂, Ag₂ at 0.3 Å, PS at 1.0 Å, Ag at 1.4 Å", "Ag₂BaS₂ ends, before relaxing and in one cell of its face, in Ag, S at 0.9 Å, Ba at 2.7 Å"], "other_endings": [], "bonding": "shortest distance across 2.49 Å (S–Ag, the film's atom first); contacts within 1.17 times their covalent radii and 0.7 Å of both atoms' shortest: S–Ag 2.0 per nm² at 2.49–2.51 Å, Ag–S 5.1 per nm² at 2.56–2.69 Å, Ag–Ag 6.1 per nm² at 2.80–3.23 Å", "structure": {"cell_A": [[0.0, 7.557, 0.0], [-12.977, 0.0, 0.0], [0.0, 0.0, 69.12]], "symbols": "S S Ag Ag P S Ag S S Ag S P Ag Ag S S S S Ag Ag P S Ag S S Ag S P Ag Ag S S S S Ag Ag P S Ag S S Ag S P Ag Ag S S S S Ag Ag P S Ag S S Ag S P Ag Ag S S S S Ag Ag P S Ag S S Ag S P Ag Ag S S S S Ag Ag P S Ag S S Ag S P Ag Ag S S S S Ag Ag P S Ag S S Ag S P Ag Ag S S S S Ag Ag P S Ag S S Ag S P Ag Ag S S Ag S Ba S Ag Ag S Ba S Ag Ag S Ba S Ag Ag S Ba S Ag Ag S Ba S Ag Ag S Ba S Ag Ag S Ba S Ag Ag S Ba S Ag Ag S Ba S Ag Ag S Ba S Ag Ag S Ba S Ag Ag S Ba S Ag Ag S Ba S Ag Ag S Ba S Ag Ag S Ba S Ag Ag S Ba S Ag Ag S Ba S Ag Ag S Ba S Ag Ag S Ba S Ag Ag S Ba S Ag Ag S Ba S Ag Ag S Ba S Ag Ag S Ba S Ag Ag S Ba S Ag", "substrate_atoms": 128, "positions_from_the_learned_potential_A": [[-0.43, 2.12, 7.39], [-0.43, 5.45, 7.39], [-2.63, 1.74, 8.36], [-2.64, 5.8, 8.38], [-6.31, 3.78, 8.43], [-4.26, 3.77, 8.43], [-0.17, 0.01, 8.85], [-4.0, 7.56, 9.44], [-0.71, 3.78, 10.32], [-3.37, 3.78, 10.82], [-1.02, 7.55, 11.26], [-3.07, 7.56, 11.28], [-6.16, 2.18, 11.93], [-6.16, 5.37, 11.94], [-3.71, 1.68, 12.29], [-3.71, 5.88, 12.29], [-0.47, 2.1, 14.42], [-0.47, 5.45, 14.42], [-2.91, 1.69, 14.74], [-2.91, 5.87, 14.74], [-6.32, 3.78, 15.45], [-4.28, 3.78, 15.46], [-0.02, 0.0, 15.78], [-3.94, 0.0, 16.26], [-0.7, 3.78, 17.31], [-3.27, 3.78, 17.79], [-1.04, 0.0, 18.11], [-3.08, 0.0, 18.12], [-6.15, 2.09, 18.83], [-6.15, 5.47, 18.83], [-3.71, 1.68, 19.15], [-3.71, 5.88, 19.15], [-0.47, 2.1, 21.28], [-0.47, 5.45, 21.28], [-2.91, 1.69, 21.59], [-2.91, 5.87, 21.59], [-6.32, 3.78, 22.3], [-4.28, 3.78, 22.32], [-0.02, 0.0, 22.64], [-3.94, 0.0, 23.12], [-0.7, 3.78, 24.16], [-3.27, 3.78, 24.64], [-1.04, 0.0, 24.96], [-3.08, 0.0, 24.98], [-6.15, 2.09, 25.68], [-6.15, 5.47, 25.68], [-3.71, 1.68, 26.0], [-3.71, 5.88, 26.0], [-0.47, 2.1, 28.13], [-0.47, 5.45, 28.13], [-2.87, 1.6, 28.44], [-2.88, 5.88, 28.46], [-6.29, 3.79, 29.16], [-4.25, 3.74, 29.02], [-0.23, 7.54, 29.6], [-3.95, 7.53, 29.95], [-0.63, 3.64, 31.08], [-3.18, 3.84, 31.31], [-1.15, 0.23, 32.01], [-3.22, 0.02, 31.87], [-6.32, 1.7, 31.93], [-6.14, 6.76, 33.57], [-3.93, 1.75, 32.73], [-3.93, 5.85, 32.76], [-6.92, 2.12, 7.39], [-6.92, 5.45, 7.39], [-9.12, 1.74, 8.36], [-9.13, 5.8, 8.38], [-12.8, 3.78, 8.43], [-10.75, 3.77, 8.43], [-6.66, 0.01, 8.85], [-10.49, 7.56, 9.44], [-7.2, 3.78, 10.32], [-9.86, 3.78, 10.82], [-7.51, 7.55, 11.26], [-9.56, 7.56, 11.28], [-12.65, 2.18, 11.93], [-12.65, 5.37, 11.94], [-10.2, 1.68, 12.29], [-10.2, 5.88, 12.29], [-6.96, 2.1, 14.42], [-6.96, 5.45, 14.42], [-9.4, 1.69, 14.74], [-9.4, 5.87, 14.74], [-12.81, 3.78, 15.45], [-10.77, 3.78, 15.46], [-6.51, 0.0, 15.78], [-10.43, 0.0, 16.26], [-7.19, 3.78, 17.31], [-9.75, 3.78, 17.79], [-7.53, 0.0, 18.11], [-9.57, 0.0, 18.12], [-12.64, 2.09, 18.83], [-12.64, 5.47, 18.83], [-10.2, 1.68, 19.15], [-10.2, 5.88, 19.15], [-6.96, 2.1, 21.28], [-6.96, 5.45, 21.28], [-9.4, 1.69, 21.59], [-9.4, 5.87, 21.59], [-12.81, 3.78, 22.3], [-10.77, 3.78, 22.32], [-6.51, 0.0, 22.64], [-10.43, 0.0, 23.12], [-7.19, 3.78, 24.16], [-9.75, 3.78, 24.64], [-7.53, 0.0, 24.96], [-9.57, 0.0, 24.98], [-12.64, 2.09, 25.68], [-12.64, 5.47, 25.68], [-10.2, 1.68, 26.0], [-10.2, 5.88, 26.0], [-6.96, 2.1, 28.13], [-6.96, 5.45, 28.13], [-9.38, 1.69, 28.48], [-9.39, 5.96, 28.46], [-12.8, 3.77, 29.17], [-10.76, 3.81, 29.09], [-6.48, 0.02, 29.41], [-10.6, 0.03, 29.88], [-6.95, 3.93, 31.08], [-9.47, 3.7, 31.26], [-7.71, 7.25, 31.62], [-9.76, 7.51, 31.75], [-12.53, 2.69, 33.42], [-12.78, 5.69, 32.22], [-10.22, 1.7, 32.75], [-10.34, 5.76, 32.67], [-11.46, 7.42, 61.73], [-9.3, 1.13, 61.26], [-9.29, 6.17, 59.33], [-11.46, 7.44, 57.48], [-9.3, 1.15, 56.6], [-11.46, 7.45, 54.81], [-9.3, 1.15, 53.94], [-9.3, 6.19, 52.09], [-11.46, 7.45, 50.24], [-9.3, 1.15, 49.37], [-11.46, 7.45, 47.59], [-9.3, 1.15, 46.72], [-9.3, 6.19, 44.87], [-11.46, 7.45, 43.02], [-9.3, 1.15, 42.15], [-11.46, 7.45, 40.37], [-9.32, 1.17, 39.48], [-9.31, 6.21, 37.64], [-11.5, 7.47, 35.88], [-9.29, 1.17, 35.08], [-2.81, 7.42, 61.73], [-0.64, 1.13, 61.26], [-0.64, 6.17, 59.33], [-2.81, 7.44, 57.48], [-0.65, 1.15, 56.6], [-2.81, 7.45, 54.81], [-0.65, 1.15, 53.94], [-0.65, 6.19, 52.09], [-2.81, 7.45, 50.24], [-0.65, 1.15, 49.37], [-2.81, 7.45, 47.59], [-0.65, 1.15, 46.72], [-0.65, 6.19, 44.87], [-2.81, 7.45, 43.02], [-0.65, 1.15, 42.15], [-2.81, 7.45, 40.37], [-0.64, 1.16, 39.49], [-0.64, 6.17, 37.67], [-2.78, 7.47, 35.95], [-0.65, 0.25, 34.55], [-0.64, 3.64, 61.73], [-11.46, 4.91, 61.26], [-11.46, 2.4, 59.33], [-0.64, 3.66, 57.48], [-11.46, 4.93, 56.6], [-0.65, 3.67, 54.81], [-11.46, 4.93, 53.94], [-11.46, 2.41, 52.09], [-0.65, 3.67, 50.24], [-11.46, 4.93, 49.37], [-0.65, 3.67, 47.59], [-11.46, 4.93, 46.72], [-11.46, 2.41, 44.87], [-0.65, 3.67, 43.02], [-11.46, 4.93, 42.15], [-0.65, 3.67, 40.37], [-11.45, 4.92, 39.5], [-11.51, 2.44, 37.56], [-0.63, 3.7, 35.47], [-11.44, 5.03, 34.95], [-7.13, 7.42, 61.73], [-4.97, 1.13, 61.26], [-4.97, 6.17, 59.33], [-7.13, 7.44, 57.48], [-4.97, 1.15, 56.6], [-7.13, 7.45, 54.81], [-4.97, 1.15, 53.94], [-4.97, 6.19, 52.09], [-7.13, 7.45, 50.24], [-4.97, 1.15, 49.37], [-7.13, 7.45, 47.59], [-4.97, 1.15, 46.72], [-4.97, 6.19, 44.87], [-7.13, 7.45, 43.02], [-4.97, 1.15, 42.15], [-7.13, 7.45, 40.37], [-4.94, 1.18, 39.48], [-4.97, 6.21, 37.64], [-7.14, 7.48, 35.73], [-4.85, 1.26, 35.11], [-4.97, 3.64, 61.73], [-2.81, 4.91, 61.26], [-2.81, 2.4, 59.33], [-4.97, 3.66, 57.48], [-2.81, 4.93, 56.6], [-4.97, 3.67, 54.81], [-2.81, 4.93, 53.94], [-2.81, 2.41, 52.09], [-4.97, 3.67, 50.24], [-2.81, 4.93, 49.37], [-4.97, 3.67, 47.59], [-2.81, 4.93, 46.72], [-2.81, 2.41, 44.87], [-4.97, 3.67, 43.02], [-2.81, 4.93, 42.15], [-4.97, 3.67, 40.37], [-2.82, 4.93, 39.51], [-2.75, 2.47, 37.58], [-4.95, 3.73, 35.79], [-2.73, 5.03, 34.91], [-9.3, 3.64, 61.73], [-7.13, 4.91, 61.26], [-7.13, 2.4, 59.33], [-9.29, 3.66, 57.48], [-7.13, 4.93, 56.6], [-9.3, 3.67, 54.81], [-7.13, 4.93, 53.94], [-7.13, 2.41, 52.09], [-9.3, 3.67, 50.24], [-7.13, 4.93, 49.37], [-9.3, 3.67, 47.59], [-7.13, 4.93, 46.72], [-7.13, 2.41, 44.87], [-9.3, 3.67, 43.02], [-7.13, 4.93, 42.15], [-9.3, 3.67, 40.37], [-7.14, 4.94, 39.5], [-7.13, 2.41, 37.67], [-9.33, 3.69, 35.83], [-7.18, 4.67, 35.12]], "relaxed_positions_A": [[-0.43, 2.12, 7.39], [-0.43, 5.45, 7.39], [-2.63, 1.74, 8.36], [-2.64, 5.8, 8.38], [-6.31, 3.78, 8.43], [-4.26, 3.77, 8.43], [-0.17, 0.01, 8.85], [-4.0, 7.56, 9.44], [-0.71, 3.78, 10.32], [-3.37, 3.78, 10.82], [-1.02, 7.55, 11.26], [-3.07, 7.56, 11.28], [-6.16, 2.18, 11.93], [-6.16, 5.37, 11.94], [-3.71, 1.68, 12.29], [-3.71, 5.88, 12.29], [-0.47, 2.1, 14.42], [-0.47, 5.45, 14.42], [-2.91, 1.69, 14.74], [-2.91, 5.87, 14.74], [-6.32, 3.78, 15.45], [-4.28, 3.78, 15.46], [-0.02, 0.0, 15.78], [-3.94, 0.0, 16.26], [-0.7, 3.78, 17.31], [-3.27, 3.78, 17.79], [-1.04, 0.0, 18.11], [-3.08, 0.0, 18.12], [-6.15, 2.09, 18.83], [-6.15, 5.47, 18.83], [-3.71, 1.68, 19.15], [-3.71, 5.88, 19.15], [-0.47, 2.1, 21.28], [-0.47, 5.45, 21.28], [-2.91, 1.69, 21.59], [-2.91, 5.87, 21.59], [-6.32, 3.78, 22.3], [-4.28, 3.78, 22.32], [-0.02, 0.0, 22.64], [-3.94, 0.0, 23.12], [-0.7, 3.78, 24.16], [-3.27, 3.78, 24.64], [-1.04, 0.0, 24.96], [-3.08, 0.0, 24.98], [-6.15, 2.09, 25.68], [-6.15, 5.47, 25.68], [-3.71, 1.68, 26.0], [-3.71, 5.88, 26.0], [-0.47, 2.1, 28.13], [-0.47, 5.45, 28.13], [-2.88, 1.66, 28.42], [-2.89, 5.83, 28.43], [-6.3, 3.79, 29.17], [-4.26, 3.75, 29.06], [-0.17, 7.54, 29.58], [-3.9, 7.54, 29.92], [-0.61, 3.65, 31.09], [-3.15, 3.82, 31.34], [-1.13, 0.23, 31.98], [-3.2, 0.02, 31.85], [-6.28, 1.71, 31.98], [-6.09, 6.72, 33.57], [-3.9, 1.75, 32.74], [-3.9, 5.85, 32.73], [-6.92, 2.12, 7.39], [-6.92, 5.45, 7.39], [-9.12, 1.74, 8.36], [-9.13, 5.8, 8.38], [-12.8, 3.78, 8.43], [-10.75, 3.77, 8.43], [-6.66, 0.01, 8.85], [-10.49, 7.56, 9.44], [-7.2, 3.78, 10.32], [-9.86, 3.78, 10.82], [-7.51, 7.55, 11.26], [-9.56, 7.56, 11.28], [-12.65, 2.18, 11.93], [-12.65, 5.37, 11.94], [-10.2, 1.68, 12.29], [-10.2, 5.88, 12.29], [-6.96, 2.1, 14.42], [-6.96, 5.45, 14.42], [-9.4, 1.69, 14.74], [-9.4, 5.87, 14.74], [-12.81, 3.78, 15.45], [-10.77, 3.78, 15.46], [-6.51, 0.0, 15.78], [-10.43, 0.0, 16.26], [-7.19, 3.78, 17.31], [-9.75, 3.78, 17.79], [-7.53, 0.0, 18.11], [-9.57, 0.0, 18.12], [-12.64, 2.09, 18.83], [-12.64, 5.47, 18.83], [-10.2, 1.68, 19.15], [-10.2, 5.88, 19.15], [-6.96, 2.1, 21.28], [-6.96, 5.45, 21.28], [-9.4, 1.69, 21.59], [-9.4, 5.87, 21.59], [-12.81, 3.78, 22.3], [-10.77, 3.78, 22.32], [-6.51, 0.0, 22.64], [-10.43, 0.0, 23.12], [-7.19, 3.78, 24.16], [-9.75, 3.78, 24.64], [-7.53, 0.0, 24.96], [-9.57, 0.0, 24.98], [-12.64, 2.09, 25.68], [-12.64, 5.47, 25.68], [-10.2, 1.68, 26.0], [-10.2, 5.88, 26.0], [-6.96, 2.1, 28.13], [-6.96, 5.45, 28.13], [-9.38, 1.72, 28.45], [-9.39, 5.91, 28.44], [-12.81, 3.77, 29.18], [-10.77, 3.81, 29.12], [-6.43, 0.01, 29.4], [-10.57, 0.04, 29.85], [-6.96, 3.93, 31.1], [-9.47, 3.73, 31.31], [-7.68, 7.26, 31.61], [-9.73, 7.52, 31.72], [-12.5, 2.64, 33.46], [-12.73, 5.72, 32.23], [-10.21, 1.7, 32.74], [-10.29, 5.78, 32.68], [-11.47, 7.42, 61.7], [-9.31, 1.13, 61.22], [-9.31, 6.17, 59.29], [-11.47, 7.44, 57.44], [-9.31, 1.15, 56.56], [-11.47, 7.44, 54.78], [-9.31, 1.15, 53.91], [-9.31, 6.19, 52.06], [-11.47, 7.44, 50.21], [-9.31, 1.15, 49.34], [-11.47, 7.44, 47.56], [-9.31, 1.15, 46.68], [-9.31, 6.19, 44.84], [-11.47, 7.44, 42.99], [-9.31, 1.15, 42.12], [-11.47, 7.44, 40.33], [-9.33, 1.17, 39.46], [-9.33, 6.2, 37.63], [-11.51, 7.47, 35.83], [-9.28, 1.16, 35.06], [-2.82, 7.42, 61.7], [-0.66, 1.13, 61.22], [-0.66, 6.17, 59.29], [-2.82, 7.44, 57.44], [-0.66, 1.15, 56.56], [-2.82, 7.44, 54.78], [-0.66, 1.15, 53.91], [-0.66, 6.19, 52.06], [-2.82, 7.44, 50.21], [-0.66, 1.15, 49.34], [-2.82, 7.44, 47.56], [-0.66, 1.15, 46.68], [-0.66, 6.19, 44.84], [-2.82, 7.44, 42.99], [-0.66, 1.15, 42.12], [-2.82, 7.44, 40.33], [-0.66, 1.16, 39.46], [-0.66, 6.18, 37.66], [-2.81, 7.46, 35.91], [-0.69, 0.21, 34.54], [-0.66, 3.64, 61.7], [-11.47, 4.91, 61.22], [-11.47, 2.39, 59.29], [-0.66, 3.66, 57.44], [-11.47, 4.93, 56.56], [-0.66, 3.67, 54.78], [-11.47, 4.93, 53.91], [-11.47, 2.41, 52.06], [-0.66, 3.67, 50.21], [-11.47, 4.93, 49.34], [-0.66, 3.67, 47.56], [-11.47, 4.93, 46.68], [-11.47, 2.41, 44.84], [-0.66, 3.67, 42.99], [-11.47, 4.93, 42.12], [-0.66, 3.67, 40.33], [-11.47, 4.92, 39.48], [-11.52, 2.43, 37.57], [-0.64, 3.7, 35.43], [-11.49, 5.03, 34.96], [-7.15, 7.42, 61.7], [-4.98, 1.13, 61.22], [-4.98, 6.17, 59.29], [-7.15, 7.44, 57.44], [-4.99, 1.15, 56.56], [-7.15, 7.44, 54.78], [-4.99, 1.15, 53.91], [-4.99, 6.19, 52.06], [-7.15, 7.44, 50.21], [-4.99, 1.15, 49.34], [-7.15, 7.44, 47.56], [-4.99, 1.15, 46.68], [-4.99, 6.19, 44.84], [-7.15, 7.44, 42.99], [-4.99, 1.15, 42.12], [-7.15, 7.44, 40.33], [-4.96, 1.17, 39.45], [-4.99, 6.2, 37.63], [-7.16, 7.46, 35.69], [-4.91, 1.25, 35.1], [-4.98, 3.64, 61.7], [-2.82, 4.91, 61.22], [-2.82, 2.39, 59.29], [-4.98, 3.66, 57.44], [-2.82, 4.93, 56.56], [-4.99, 3.67, 54.78], [-2.82, 4.93, 53.91], [-2.82, 2.41, 52.06], [-4.99, 3.67, 50.21], [-2.82, 4.93, 49.34], [-4.99, 3.67, 47.56], [-2.82, 4.93, 46.68], [-2.82, 2.41, 44.84], [-4.99, 3.67, 42.99], [-2.82, 4.93, 42.12], [-4.99, 3.67, 40.33], [-2.83, 4.93, 39.48], [-2.77, 2.46, 37.56], [-4.97, 3.73, 35.73], [-2.74, 5.01, 34.92], [-9.31, 3.64, 61.7], [-7.15, 4.91, 61.22], [-7.15, 2.39, 59.29], [-9.31, 3.66, 57.44], [-7.15, 4.93, 56.56], [-9.31, 3.67, 54.78], [-7.15, 4.93, 53.91], [-7.15, 2.41, 52.06], [-9.31, 3.67, 50.21], [-7.15, 4.93, 49.34], [-9.31, 3.67, 47.56], [-7.15, 4.93, 46.68], [-7.15, 2.41, 44.84], [-9.31, 3.67, 42.99], [-7.15, 4.93, 42.12], [-9.31, 3.67, 40.33], [-7.15, 4.94, 39.47], [-7.15, 2.41, 37.66], [-9.36, 3.69, 35.78], [-7.2, 4.67, 35.12]], "largest_force_eV_per_A": 0.019}, "notes_on_the_results": {"warnings": ["The joined cell has rearranged, moving an atom of Ag in Ag₃PS₄ by 1.6 Å, and another search could end elsewhere."]}, "run_times": ["structure search with the learned potential PET-MAD and D3 (248 atoms): 290 s on 16 vCPUs (AMD EPYC).", "r²SCAN+rVV10 potentials and edges of a bulk crystal in our DFT code, 2 runs (5 to 16 atoms): 6 to 18 s each on 16 vCPUs (AMD EPYC, Intel Xeon).", "HSE06 band edges of a bulk crystal in our DFT code, 2 runs (5 to 16 atoms): 7 to 8 s each on 16 vCPUs (AMD EPYC).", "r²SCAN+rVV10 relaxation of a slab in our DFT code, 3 runs (120 to 248 atoms): 106 to 1,045 s each on 16 vCPUs (Intel Xeon).", "r²SCAN+rVV10 single point of a slab in our DFT code (248 atoms): 224 s on 60 vCPUs (Intel Xeon).", "r²SCAN+rVV10 single point of a slab in our DFT code, 2 runs (120 to 128 atoms): 159 to 276 s each on 16 vCPUs (Intel Xeon)."]}